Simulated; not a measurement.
{"film": "amorphous In–Ga–Zn oxide (In:Ga:Zn = 3:1:2)", "defect": "an oxygen vacancy", "series": "Oxygen vacancies in amorphous In–Ga–Zn oxide (In:Ga:Zn = 3:1:2), from site to site", "method": "Plane-wave PAW DFT in our DFT code, at the one k-point (¼, ¼, ¼) and at the film's own fixed lattice. r²SCAN found the structures, with the middle of a smooth cutoff at 330 eV in the searches and then at 540 eV. HSE06, DD-PBE0 and HISS are single points at those structures, at 510 eV. DD-PBE0 has 1/ε∞ = 0.26 of exact exchange, by the film's calculated ε∞, and HISS is a double range-separated hybrid. An even number of electrons was relaxed without spin, and then tested for a lower magnetic state in r²SCAN, but in the hybrids only at saddles with a narrow gap. \"HSE06, relaxed\" is no single point, but has each structure converged again in HSE06. At each charge DFT relaxed starting structures about the site, and for a full shell that stayed there a learned potential proposed more. The lowest form at the site was taken, which needn't be the lowest in the cell. Where hops were searched, it then settled, step by step, into any lower minimum that it reaches with its electrons kept, either over less than 0.2 eV or, if that minimum is no hop away, by a way no higher than its lowest hop. Values are for the settled form unless they say otherwise. A vacancy lies at that O site of the perfect film which is left over when all O are matched to those by the least movement, so it can move while trapped electrons stay on some of the same metals. An ionised one often settles at another site, and its main level then includes that move. Annealing, which wasn't done, would let an ionised one find lower sites and the glass close up further about it, and so raise its levels. A hop moves an O or H by over 1.5 Å to another site, or changes what an H is bonded to. It keeps any trapped electrons at every minimum and saddle on its way, and in r²SCAN has a barrier back of at least 0.15 eV. Its barrier is r²SCAN's highest saddle over the start, with no zero-point energy or correction for images. Where it has several, those within 0.1 eV of that one were tested too, and some lower ones, as where its prefactor is large. Its rate adds the waiting time over any of them that lengthens the wait by a quarter or more in some method. An untested one may still be the slowest. A rate is along that one way, and counts no time in any minimum but the start. A hop's end may fall further. A single hop may be undone, so these aren't the activation energies of diffusion. Climbing-image nudged elastic bands (NEBs) ran towards the likeliest neighbouring minima. A saddle was sought at each hump, and any that converged was relaxed down both sides, until saddles, or NEBs with no hump, joined the two ends, or a few rounds had run. The lowest hops found are given, with each sort of end in turn. Rates are from harmonic transition-state theory with quantum modes and no thermal expansion, times Skodje and Truhlar's tunnelling factor for a parabolic barrier. A prefactor is one saddle's rate divided by exp(−barrier/kT), so it includes the zero-point energy, which the barrier leaves out. Every method's rate has r²SCAN's prefactor, in which any other mode within 15 cm⁻¹ of zero counts as 15. The modes are the whole cell's, at the lower cutoff. Structures and charges are r²SCAN's. In, Ga and Zn count as bonded to O within 2.65, 2.35 and 2.5 Å, and to H within 2.45, 2.2 and 2.25. A bond to O is broken or made if it passes that by 0.15 Å on both sides. Coordinates are in Å from the O, the vacant site, the H or the middle of two H.", "film's_making": "The film is modelled by 7 cubic, periodic and stoichiometric cells of 168 atoms, with no surface and no hydrogen of their own. A learned potential cooled each from a melt, at 10 K/ps from 1,900 to 700 K, at no pressure. 1 more of this film's cells was dropped for beginning to crystallise. r²SCAN relaxed the cells to zero pressure, though a cube keeps a shear stress of about 1 GPa, and aged them: it put a vacancy (neutral, and +2) or a proton at each O, or a hydride beside each metal atom, relaxed, undid that and relaxed again, and kept any form that was over 0.04 eV lower with no O–O or metal–metal bond. A wider search can still find lower ones. A sputtered or ALD film isn't made so, and its structure may differ.", "known_errors": "At 34 sites r²SCAN's search was repeated with twice the effort and another seed. Of their 50 lowest barriers, 37 stayed within 0.05 eV. The rest moved by a median of 24%, and three several-fold, mostly as the defect began in another form. At the full cutoff and with opposite finite differences, 12 hops' r²SCAN prefactors moved by 0.08 of a decade (root mean square; 20%), but the harmonic approximation itself wasn't tested. Converged again in cells eight times as large, in r²SCAN at the lower cutoff, 61 barriers moved by 0.10 eV (root mean square; 12% of their mean), and most where the defect rearranges the film widely. Nine more had saddles whose filled level lay over r²SCAN's conduction edge or within 0.3 eV of it, and at least four of those ionised. Even with their electrons kept at the defect, the nine fell by 25% on average (17% in HSE06 at those structures), and two by over 75%. At the same structures, 31 r²SCAN barriers differed in VASP by 0.05 eV (root mean square; 6%). Against the RPA at the same structures, 36 barriers of defects with H were on average 12% lower in r²SCAN, and 7 to 8% in HSE06 and DD-PBE0, while HISS's scattered by 12%. For 24 of bare vacancies, the root mean square difference was 5% in HSE06 and DD-PBE0, 10% in r²SCAN and 14% in HISS. ", "lab_check": "We found no measured barrier or rate that is known to be this defect's, so these values are unchecked. Models of films' anneals and transistors' drift that were built on like calculations have missed their tests against measurements.", "cell": {"atoms": "In36 Ga12 Zn24 O96", "side_Å": 13.01, "film's_density_g/cm³": 6.19}, "site": "cell 5, site 86 (In4), an O that was chosen at random, apart from its cell's others", "charges": [{"charge": "+2", "start": {"vacant_O_site_in_the_perfect_film": {"its_metals_(and_how_many_O_each_has)": "In at 2.08 Å (5 O), In at 2.16 Å (5 O), In at 2.20 Å (6 O), In at 2.28 Å (6 O)", "Bader_charge_e": -1.29, "electron's_potential_energy_over_the_mean_at_O_eV": -0.43}}, "search": "12 relaxations at neighbouring places, 43 NEBs and 38 saddles", "hops": [{"hop": "the vacancy moves", "saddles_on_the_way": 4, "film's_change": {"furthest_move": "O by 2.05 Å", "move_over_0.5_Å": "6 O, 2 Ga, 2 Zn and 1 In", "bonds_broken": "6 In–O and 4 Ga–O", "bonds_made": "6 In–O, 1 Ga–O and 2 Zn–O"}, "saddle": {"its_unstable_mode_moves_most": "O", "moving_O's_metals": "In at 2.02 Å (4 O), In at 2.07 Å (5 O), In at 2.50 Å (5 O)", "atoms_within_3.5_Å_of_the_moving_O_xyz": "O 0.00 0.00 0.00; In -1.33 1.07 -1.08; In 0.88 -1.82 0.44; In 0.35 1.61 1.88; O 0.84 2.41 -0.06; O 2.43 -0.38 1.03; In 2.52 1.10 -0.43; O -0.41 -3.14 -0.55; O -0.19 0.19 3.33; O -3.26 0.22 -0.81; In 1.44 -0.43 -3.12; O 0.78 -2.37 2.43", "imaginary_wavenumber_cm⁻¹": 127}, "end": {"metals_about_the_emptied_site": "In3Ga"}, "end_over_the_start_eV": {"r²SCAN": -1.15, "HSE06": -1.3, "DD-PBE0": -1.33, "HISS": -1.59, "HSE06, relaxed": -1.26}, "barrier_eV": {"r²SCAN": 0.27, "HSE06": 0.16, "DD-PBE0": 0.15, "HISS": 0.03, "HSE06, relaxed": 0.18}, "barrier's_range_across_methods": {"eV": 0.24, "percent_of_their_mean": 156}, "zero-point_change_eV": 0.03, "other_saddles_that_slow_it": [{"over_r²SCAN's_highest_eV": {"r²SCAN": -0.08, "HSE06": 0.11, "DD-PBE0": 0.14, "HISS": 0.38}, "imaginary_wavenumber_cm⁻¹": 82, "zero-point_change_eV": -0.04, "prefactor_THz": {"100 °C": 12.0, "250 °C": 9.9, "400 °C": 9.2}}, {"over_r²SCAN's_highest_eV": {"r²SCAN": -0.11, "HSE06": -0.04, "DD-PBE0": -0.03, "HISS": 0.05}, "imaginary_wavenumber_cm⁻¹": 69, "zero-point_change_eV": 0.01, "prefactor_THz": {"100 °C": 0.14, "250 °C": 0.14, "400 °C": 0.15}}], "rates": {"100 °C": {"prefactor_THz": 0.26, "log10_of_the_rate_per_second": {"r²SCAN": 7.8, "HSE06": 8.9, "DD-PBE0": 8.9, "HISS": 7.5, "HSE06, relaxed": 8.7}, "range_in_decades": 1.4}, "250 °C": {"prefactor_THz": 0.31, "log10_of_the_rate_per_second": {"r²SCAN": 8.8, "HSE06": 9.6, "DD-PBE0": 9.7, "HISS": 9.0, "HSE06, relaxed": 9.5}, "range_in_decades": 0.8}, "400 °C": {"prefactor_THz": 0.33, "log10_of_the_rate_per_second": {"r²SCAN": 9.4, "HSE06": 10.0, "DD-PBE0": 10.0, "HISS": 9.8, "HSE06, relaxed": 9.8}, "range_in_decades": 0.6}}, "notes": ["Its rates count the other saddles given too, while the barrier and the prefactor beside them are those of r²SCAN's highest alone. A height over it is from single points at both saddles, as the search left them, with spin tested only at a narrow gap. Relaxed HSE06 takes HSE06's."]}, {"hop": "the vacancy moves", "saddles_on_the_way": 4, "at_the_highest": "a rearrangement on the way", "film's_change": {"furthest_move": "O by 2.46 Å", "move_over_0.5_Å": "9 O, 2 Ga, 1 In and 1 Zn", "bonds_broken": "2 In–O, 2 Ga–O and 2 Zn–O", "bonds_made": "2 In–O, 2 Ga–O and 2 Zn–O"}, "saddle": {"its_unstable_mode_moves_most": "Ga", "moving_O's_metals": "In at 2.02 Å (5 O), In at 2.07 Å (4 O)", "atoms_within_3.5_Å_of_the_moving_O_xyz": "O 0.00 0.00 0.00; In 0.30 1.45 -1.38; In -1.67 -1.21 -0.18; Ga 1.87 -0.60 1.51; O 1.11 0.65 2.62; O -1.53 -1.87 1.76; O 1.49 -2.31 1.19; O -3.01 0.38 -0.38; In -2.28 1.91 0.91; O 2.27 0.07 -2.18; O 1.90 2.54 -0.68; O -1.62 2.57 -1.20; Zn 1.04 -3.15 -0.56; O 0.25 -2.57 -2.25; O -0.71 2.72 1.96; O 3.41 -0.05 0.72", "imaginary_wavenumber_cm⁻¹": 118}, "end": {"metals_about_the_emptied_site": "In2Ga"}, "end_over_the_start_eV": {"r²SCAN": -0.71, "HSE06": -0.64, "DD-PBE0": -0.63, "HISS": -0.53}, "barrier_eV": {"r²SCAN": 0.54, "HSE06": 0.63, "DD-PBE0": 0.65, "HISS": 0.86, "HSE06, relaxed": 0.63}, "barrier's_range_across_methods": {"eV": 0.31, "percent_of_their_mean": 47}, "zero-point_change_eV": -0.05, "other_saddles_that_slow_it": [{"over_r²SCAN's_highest_eV": {"r²SCAN": -0.08, "HSE06": -0.1, "DD-PBE0": -0.1, "HISS": -0.17}, "imaginary_wavenumber_cm⁻¹": 152, "zero-point_change_eV": -0.05, "prefactor_THz": {"100 °C": 19.0, "250 °C": 16.0, "400 °C": 15.0}}], "rates": {"100 °C": {"prefactor_THz": 22.0, "log10_of_the_rate_per_second": {"r²SCAN": 6.0, "HSE06": 4.8, "DD-PBE0": 4.6, "HISS": 1.8, "HSE06, relaxed": 4.8}, "range_in_decades": 4.2}, "250 °C": {"prefactor_THz": 18.0, "log10_of_the_rate_per_second": {"r²SCAN": 8.0, "HSE06": 7.1, "DD-PBE0": 7.0, "HISS": 5.0, "HSE06, relaxed": 7.2}, "range_in_decades": 3.0}, "400 °C": {"prefactor_THz": 17.0, "log10_of_the_rate_per_second": {"r²SCAN": 9.1, "HSE06": 8.4, "DD-PBE0": 8.3, "HISS": 6.8, "HSE06, relaxed": 8.4}, "range_in_decades": 2.3}}, "notes": ["At the end, relaxing in HSE06 led to another structure, with a move of 0.6 Å, so that has no value.", "Its rates count the other saddle given too, while the barrier and the prefactor beside them are those of r²SCAN's highest alone. A height over it is from single points at both saddles, as the search left them, with spin tested only at a narrow gap. Relaxed HSE06 takes HSE06's."]}, {"hop": "the vacancy moves", "saddles_on_the_way": 2, "film's_change": {"furthest_move": "O by 2.32 Å", "move_over_0.5_Å": "2 O, 2 In and 1 Ga", "bonds_broken": "1 In–O and 1 Ga–O", "bonds_made": "4 In–O and 1 Ga–O"}, "saddle": {"its_unstable_mode_moves_most": "In", "moving_O's_metals": "In at 1.99 Å (5 O), In at 2.10 Å (5 O)", "atoms_within_3.5_Å_of_the_moving_O_xyz": "O 0.00 0.00 0.00; In -0.60 0.60 1.80; In 1.89 -0.87 -0.30; In -2.26 -0.26 -1.85; O 1.79 -0.66 -2.35; O 1.26 -2.82 -0.63; O 3.09 0.79 0.29; Ga 1.15 1.00 -2.82; O -1.45 -2.11 -1.99; O 1.36 2.41 -1.70; O -0.64 0.65 -3.14; O -2.63 -0.33 2.09; O 1.25 1.56 2.74", "imaginary_wavenumber_cm⁻¹": 85}, "end": {"metals_about_the_emptied_site": "In2Zn"}, "end_over_the_start_eV": {"r²SCAN": -0.75, "HSE06": -0.77, "DD-PBE0": -0.78, "HISS": -0.83, "HSE06, relaxed": -0.72}, "barrier_eV": {"r²SCAN": 0.58, "HSE06": 0.63, "DD-PBE0": 0.64, "HISS": 0.74, "HSE06, relaxed": 0.67}, "barrier's_range_across_methods": {"eV": 0.16, "percent_of_their_mean": 24}, "zero-point_change_eV": -0.03, "rates": {"100 °C": {"prefactor_THz": 5.2, "log10_of_the_rate_per_second": {"r²SCAN": 4.8, "HSE06": 4.1, "DD-PBE0": 4.0, "HISS": 2.7, "HSE06, relaxed": 3.7}, "range_in_decades": 2.1}, "250 °C": {"prefactor_THz": 4.6, "log10_of_the_rate_per_second": {"r²SCAN": 7.0, "HSE06": 6.5, "DD-PBE0": 6.5, "HISS": 5.5, "HSE06, relaxed": 6.2}, "range_in_decades": 1.5}, "400 °C": {"prefactor_THz": 4.4, "log10_of_the_rate_per_second": {"r²SCAN": 8.3, "HSE06": 7.9, "DD-PBE0": 7.8, "HISS": 7.1, "HSE06, relaxed": 7.6}, "range_in_decades": 1.2}}}]}, {"charge": "0", "start": {"vacant_O_site_in_the_perfect_film": {"its_metals_(and_how_many_O_each_has)": "In at 2.08 Å (5 O), In at 2.16 Å (5 O), In at 2.20 Å (6 O), In at 2.28 Å (6 O)", "Bader_charge_e": -1.29, "electron's_potential_energy_over_the_mean_at_O_eV": -0.43}, "trapped_electrons": {"of_the_highest_filled_level": "In with 4 O has 22% (and gains 0.77 e), In with 5 O has 5% (and gains 0.15 e)", "closest_of_those_metals": "In–In at 2.97 Å, against 3.11 in the perfect film"}}, "search": "13 relaxations at neighbouring places, 15 NEBs and 16 saddles", "ionising": "It can give electrons to the conduction band. In r²SCAN the lowest such way found has its top 0.89 eV over the start. That is only an upper bound, and has no rate, since the band lies well over its true edge at this k-point. That way is lower than any hop that was found at this charge, so in r²SCAN it would probably ionise first.", "hops": [{"hop": "the vacancy moves", "saddles_on_the_way": 2, "film's_change": {"furthest_move": "O by 3.17 Å", "move_over_0.5_Å": "2 O", "bonds_broken": "2 In–O and 1 Zn–O", "bonds_made": "3 In–O and 1 Zn–O"}, "saddle": {"its_unstable_mode_moves_most": "O", "moving_O's_metals": "In at 2.00 Å (5 O), In at 2.04 Å (5 O), In at 2.60 Å (5 O)", "atoms_within_3.5_Å_of_the_moving_O_xyz": "O 0.00 0.00 0.00; In -0.77 0.93 1.59; In 1.82 -0.46 -0.79; In -1.66 0.75 -1.85; O 1.26 -2.41 -1.38; O 1.41 0.12 -2.70; O -1.46 -1.24 -2.50; O -2.81 0.18 1.51; O 2.90 1.39 -0.30; O -0.07 -0.05 3.27; O 1.25 2.21 2.21; O 0.03 -2.97 1.67; In 1.22 -1.65 2.77"}, "end": {"trapped_electrons": {"of_the_highest_filled_level": "In with 4 O has 20% (and gains 0.67 e), Zn with 3 O has 18% (and gains 0.40 e)", "closest_of_those_metals": "In–Zn at 2.76 Å, against 3.30 in the perfect film"}, "metals_about_the_emptied_site": "In2Zn"}, "end_over_the_start_eV": {"r²SCAN": 0.1, "HSE06": 0.11, "DD-PBE0": 0.1, "HISS": 0.07, "HSE06, relaxed": 0.11}, "barrier_eV": {"r²SCAN": 1.44, "HSE06": 1.54, "DD-PBE0": 1.56, "HISS": 1.69, "HSE06, relaxed": 1.53}, "barrier's_range_across_methods": {"eV": 0.25, "percent_of_their_mean": 16}, "notes": ["At the saddle, in r²SCAN, the highest filled level lies over the conduction edge or within 0.3 eV of it, so in a larger cell the band may take its electrons.", "It has no rates, as the start or the saddle has another imaginary mode, or the saddle none."]}]}], "note_on_the_runs": "A run of rough relaxations has up to four, with the time of all and the steps of the longest.", "run_times": ["rough r²SCAN relaxations of a search, in our DFT code, 7 runs (167 atoms): 75 to 421 s each on 8 vCPUs (AMD EPYC).", "rough r²SCAN bands, with their saddles and descents, in our DFT code, 58 runs (167 atoms): 140 to 1,610 s each on 8 vCPUs (AMD EPYC).", "r²SCAN saddle search and single point, in our DFT code, 5 runs (167 atoms): 241 to 337 s each on 8 vCPUs (AMD EPYC).", "single points in HSE06, DD-PBE0, HISS, with the search for lower states, in our DFT code, 8 runs (167 atoms): 37 to 122 s each on one H200.", "HSE06 saddle search and single point, in our DFT code, 4 runs (167 atoms): 30 to 68 s each on one H200.", "r²SCAN relaxation and single point, in our DFT code, 4 runs (167 atoms): 227 to 294 s each on 8 vCPUs (AMD EPYC).", "HSE06 relaxation and single point, in our DFT code, 4 runs (167 atoms): 22 to 28 s each on one H200.", "the whole cell's rough r²SCAN force constants, by finite differences, in our DFT code, 6 runs (167 atoms): 152 to 178 s each on one H200.", "the whole cell's rough r²SCAN force constants, by finite differences, in our DFT code, 4 runs (167 atoms): 157 to 180 s each on one H100.", "single points in r²SCAN, HSE06, DD-PBE0, HISS, with the search for lower states, in our DFT code, 6 runs (167 atoms): 40 to 59 s each on one H100."]}